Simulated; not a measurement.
{"series": "Adsorption of NHx on θ-TaN(0001), with a full layer of NH in the places of the next N", "what_changes": "the number of H", "about": "These values are gathered from the members' own records, and the series may have further members that aren't given here. A pair of members is compared in the methods that have both. The methods disagree on it if two put it in opposite orders, each by more than any stated margin, and it's otherwise too close to tell if one is within that margin. Signs are counted likewise. A percentage is null where the mean size is within the margin. Agreement between methods doesn't show that they're right.", "quantities": [{"quantity": "adsorption energy, in eV", "methods_and_checks": ["Plane-wave PAW DFT, with one adsorbate in a periodic slab's cell. A learned potential proposed the poses, r²SCAN+rVV10 relaxed the best, and the other functionals took its lowest structure, which they relaxed again on metals and left as it was elsewhere, so another form may be lower in them. Each value is for the lowest structure found in which the adsorbate stays whole, counted from the clean slab and the free adsorbate, and is negative for binding. A member that reacted in every start, or in effect in its lowest structure, is missing. Reactions weren't searched for and no barrier was calculated, so a member with no remark on a lower product may be only metastable too. Members can also differ in their cell, as each one's coverage shows, and unlike surfaces in their slab's thickness and in how fully they're ended."], "members": [{"member": "N", "note": "1.1 per nm²; N bonded to the surface's Ta at 2.09 Å, with 2 Ta–N bonds of the slab opened; its class is unchecked against measurements", "r²SCAN+rVV10": -3.42, "rev-vdW-DF2": -3.83, "vdW-DF2": -3.43, "RPBE": -3.38}, {"member": "NH2", "note": "1.1 per nm²; N bonded to the surface's N at 1.42 Å, hydrogen-bonded, with 1 N–H bond of the slab opened; the search also met a lower product of a reaction, at -1.83 eV in r²SCAN+rVV10; its class is unchecked against measurements; its own record has a doubt", "r²SCAN+rVV10": -1.03, "rev-vdW-DF2": -1.15, "vdW-DF2": -0.5, "RPBE": -0.48}, {"member": "NH3", "note": "1.1 per nm²; hydrogen-bonded; its class is unchecked against measurements", "r²SCAN+rVV10": -0.23, "rev-vdW-DF2": -0.19, "vdW-DF2": -0.2}], "agreement": {"margin": 0.05, "all methods": {"on_each_member's_sign": {"agree": 3, "disagree": 0}, "on_each_pair's_order": {"agree": 3, "disagree": 0}}, "rev-vdW-DF2 against r²SCAN+rVV10": {"on_each_member's_sign": {"agree": 3, "disagree": 0}, "on_each_pair's_order": {"agree": 3, "disagree": 0}, "mean_difference": -0.163, "mean_absolute_difference_as_percent_of_the_mean_size": 12.2, "mean_absolute_difference_in_changes_between_members_as_percent_of_their_mean_size": 14.1}, "vdW-DF2 against r²SCAN+rVV10": {"on_each_member's_sign": {"agree": 3, "disagree": 0}, "on_each_pair's_order": {"agree": 3, "disagree": 0}, "mean_difference": 0.183, "mean_absolute_difference_as_percent_of_the_mean_size": 12.2, "mean_absolute_difference_in_changes_between_members_as_percent_of_their_mean_size": 16.9}, "RPBE against r²SCAN+rVV10": {"on_each_member's_sign": {"agree": 2, "disagree": 0}, "on_each_pair's_order": {"agree": 1, "disagree": 0}, "mean_difference": 0.295, "mean_absolute_difference_as_percent_of_the_mean_size": 13.3, "mean_absolute_difference_in_changes_between_members_as_percent_of_their_mean_size": 21.3}}}]}